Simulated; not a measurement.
{"material": "Pm-3n Cr₃Si(110) on Pnma YF₃(010)", "family": "metals on semiconductors and insulators", "design": {"substrate": "YF3", "film": "Cr3Si", "fit": 1}, "method": "One abrupt interface between two stoichiometric slabs in vacuum, at 0 K, with the film strained to the substrate. Indices are on the axes of each space group's standard setting. Each crystal was relaxed beforehand in r²SCAN+rVV10 in VASP. The learned potential PET-MAD ranked its faces and endings, and with D3 chose the arrangement, and but for magnetic metals and some other magnets set the film's thinning and inner displacements and each slab's far face, which DFT holds as they are. r²SCAN+rVV10 in our DFT code (PAW, 480 eV, dipole correction) relaxed up to 6 Å on each side of the interface, and the same atoms of each slab alone, for up to three pairs of endings. The values are those of the pair with the highest work of separation less the cost of its two cuts, which is the potential's less what the bare slabs gain in DFT. Band edges are those of the unstrained bulk crystals in HSE06, plus any spin–orbit shift from r²SCAN in VASP, lined up by the atoms' potentials in each slab's middle, and followed to the interface along any field there.", "check_against_measurements": {"summary": "The barriers were compared with published measurements on 249 pairs, whatever face was measured and with a pair's two barriers related by its measured gap, and were 0.45 eV off for electrons and 0.53 for holes (root mean square), with the largest misses on wide gaps. Their differences between two substrates under one metal beat predicting none, though for electrons only narrowly without the gaps of over 5 eV, but those between two metals on one substrate didn't: they were 0.44 eV off against 0.38, though 70% of those measured at 0.2 eV or more had the right sign. The works were compared with those of 62 pairs, mostly from liquid drops on ceramics or glass and then raised by 28% (the median by which the solid metals' calculated surface energies exceed their liquids' measured surface tensions), and were 0.76 J/m² too high on average, most of all on nitrides, SiC and diamond, and their differences were worse than predicting none (1.04 against 0.54 J/m²). The dipole is unchecked. Where two metals' barriers were calculated to differ by 0.65 eV or more, the measured difference was typically a third of that, so a ranking of metals is the calculation's, and may not hold in real contacts. The 25 electron barriers that were calculated at 0.6 eV or less, with 1.5 eV or more for holes, were 0.5 eV too low on average. About a fifth of the library was added after this comparison: most of its magnets, ordered alloys and semimetals, every crystal of over 24 atoms, and those with Pr, Nd or a noble gas. Eleven electron barriers with those metals, seven of them Cr's, were then 0.77 eV off, or 0.43 without Cr on BN, which was 2.2 eV too low. Three more were stopped unfinished.", "properties": {"electron barrier": {"bar": "missed, with an error in a change of substrate of 0.63 eV, against a bar of 0.40 and 1.31 for predicting no change", "least_change_taken_as_resolved": "0.65 eV"}, "hole barrier": {"bar": "missed, with an error in a change of substrate of 0.80 eV, against a bar of 0.40 and 1.71 for predicting no change", "least_change_taken_as_resolved": "0.8 eV"}}, "failed": {"a barrier's change between two metals on one substrate": "an error of 0.44 eV, against a bar of 0.40 and 0.38 for predicting no change", "work of separation": "an error in a change of 1.04 J/m², against a bar of 0.45 and 0.54 for predicting no change"}}, "known_limit": "Against measurements of liquid metals on crystals with a gap, this method's works of separation did worse than predicting no change. They are those of ideal, clean faces, and can be many times the measured ones, above all on diamond, SiC and nitrides.", "warnings": ["Nothing tests how far the two crystals would react in time, or whether this interface could be grown. Other faces, endings or oxygen contents can give very different values."], "substrate": {"formula": "YF3", "space_group": "Pnma", "lattice_lengths_A": [6.37, 6.835, 4.34], "face": "(010)", "cells_in_the_ending": 1, "outer_planes_before_relaxing": "F₂, Y₂F₂ at 1.3 Å, F₂ at 2.6 Å", "on_the_relaxed_bare_face": "each element's outermost atom lies at a depth of 0.0 Å for F and 1.3 Å for Y", "hse06_gap_eV": 10.31, "r2scan_rvv10_gap_without_spin_orbit_coupling_eV": 8.72, "spin_orbit_coupling_included": true, "bare_ionisation_energy_eV": 10.79, "bare_electron_affinity_eV": 0.48}, "film": {"formula": "Cr3Si", "space_group": "Pm-3n", "lattice_lengths_A": [4.466, 4.466, 4.466], "face": "(110)", "cells_in_the_ending": 1, "outer_planes_before_relaxing": "Cr₂, Cr₂ at 0.8 Å, Cr₂ at 1.6 Å, Si₂ at 2.4 Å", "on_the_relaxed_bare_face": "each element's outermost atom lies at a depth of 0.0 Å for Cr and 2.3 Å for Si", "note": "The lattice lengths are the unstrained crystal's, and the bare levels the strained film's.", "bare_work_function_eV": 4.29}, "fit": "1 cell of Cr₃Si(110) on 1 of YF₃(010), with [001] along [001], in 27.6 Å² and 80 atoms; the film is strained by +0.9% and −2.8% in the plane and +0.7% along its normal", "values": {"electron_barrier_eV": 2.82, "hole_barrier_eV": 7.5, "work_of_separation_J_per_m2": 1.18, "shortest_distance_across_A": 1.96, "interface_dipole_eV": 1.0}, "standard_errors": {}, "definitions": {"electron_barrier_eV": "The substrate's conduction edge less the Fermi level.", "hole_barrier_eV": "The Fermi level less the substrate's valence edge.", "work_of_separation_J_per_m2": "The energy to part the interface into two relaxed slabs, with the film still strained.", "shortest_distance_across_A": "The shortest distance between an atom of the substrate and one of the film.", "interface_dipole_eV": "How far joining raises the film's levels against the substrate's, from where a common vacuum level puts them."}, "search": ["the learned potential PET-MAD, with D3's dispersion, relaxed 32 placings of 3 pairs of endings, and has a work of separation of 1.29 J/m² for this one", "YF₃ ends, before relaxing and in one cell of its face, in F₂, Y₂F₂ at 1.3 Å, F₂ at 2.6 Å", "Cr₃Si ends, before relaxing and in one cell of its face, in Cr₂, Cr₂ at 0.8 Å, Cr₂ at 1.6 Å, Si₂ at 2.4 Å"], "other_endings": ["in the same DFT with Cr₃Si ending in Si, Cr₂ at 0.8 Å, Cr₂ at 1.6 Å, Cr₂ at 2.4 Å (the cut goes through a plane of Si₂, and leaves it partly filled, with Si), which ranks 0.84 J/m² behind: electron barrier 3.57 eV, hole barrier 6.75 eV, dipole +0.73 eV and work of separation 0.39 J/m², with a bare work function of 4.77 eV for Cr₃Si and Cr–F nearest across (its joined cell's furthest atom, of F, moved 0.36 Å)", "in the same DFT with Cr₃Si ending in Si₂, Cr₂ at 0.8 Å, Cr₂ at 1.6 Å, Cr₂ at 2.4 Å, which ranks 0.99 J/m² behind: electron barrier 3.97 eV, hole barrier 6.34 eV, dipole +0.20 eV and work of separation 0.31 J/m², with a bare work function of 4.65 eV for Cr₃Si and Si–F nearest across (its joined cell's furthest atom, of Si, moved 0.12 Å)"], "bonding": "shortest distance across 1.96 Å (Cr–F, the film's atom first); contacts within 1.17 times their covalent radii and 0.7 Å of both atoms' shortest: Cr–F 7.2 per nm² at 1.96–1.98 Å", "structure": {"cell_A": [[4.34, 0.0, 0.0], [0.0, 6.37, 0.0], [0.0, 0.0, 48.0]], "symbols": "F F Y Y F F F F F F Y Y F F F F F F Y Y F F F F F F Y Y F F F F F F Y Y F F F F F F Y Y F F F F Si Si Cr Cr Cr Cr Cr Cr Si Si Cr Cr Cr Cr Cr Cr Si Si Cr Cr Cr Cr Cr Cr Si Si Cr Cr Cr Cr Cr Cr", "substrate_atoms": 48, "positions_from_the_learned_potential_A": [[2.77, 4.19, 7.39], [3.74, 1.01, 7.39], [4.0, 5.56, 8.66], [2.51, 2.38, 8.66], [0.45, 3.32, 8.62], [1.73, 0.13, 8.62], [3.79, 1.05, 9.98], [2.72, 4.24, 9.98], [0.52, 5.33, 10.81], [1.65, 2.14, 10.81], [0.27, 0.84, 12.11], [1.89, 4.02, 12.11], [3.97, 3.05, 12.12], [2.54, 6.23, 12.12], [1.66, 2.13, 13.39], [0.51, 5.31, 13.39], [2.68, 4.24, 14.26], [3.83, 1.06, 14.26], [4.07, 5.54, 15.53], [2.44, 2.35, 15.53], [0.37, 3.32, 15.53], [1.8, 0.13, 15.53], [3.83, 1.06, 16.81], [2.68, 4.24, 16.81], [0.51, 5.31, 17.67], [1.66, 2.13, 17.67], [0.27, 0.83, 18.95], [1.9, 4.02, 18.95], [3.97, 3.05, 18.95], [2.54, 6.24, 18.95], [1.66, 2.13, 20.23], [0.51, 5.31, 20.23], [2.68, 4.24, 21.09], [3.83, 1.06, 21.09], [4.07, 5.54, 22.33], [2.42, 2.32, 22.34], [0.36, 3.31, 22.4], [1.8, 0.12, 22.38], [3.78, 1.03, 23.72], [2.66, 4.24, 23.64], [0.48, 5.35, 24.53], [1.6, 2.11, 24.54], [0.22, 0.83, 25.89], [1.89, 4.04, 25.68], [3.9, 2.98, 25.81], [2.44, 6.28, 25.94], [1.68, 2.28, 27.02], [0.28, 5.1, 26.93], [2.65, 5.36, 40.61], [0.49, 2.12, 40.6], [0.48, 6.1, 39.9], [2.66, 1.38, 39.9], [3.73, 3.74, 39.08], [1.57, 3.74, 39.08], [0.48, 1.3, 38.31], [2.65, 6.17, 38.31], [2.65, 2.14, 37.5], [0.48, 5.33, 37.5], [0.48, 2.95, 36.72], [2.65, 4.52, 36.72], [3.73, 0.55, 35.92], [1.57, 0.55, 35.92], [0.48, 4.52, 35.14], [2.65, 2.94, 35.14], [2.65, 5.33, 34.34], [0.48, 2.14, 34.34], [0.48, 6.13, 33.55], [2.65, 1.33, 33.55], [3.73, 3.73, 32.77], [1.57, 3.73, 32.77], [0.49, 1.34, 31.97], [2.66, 6.12, 31.97], [2.67, 2.18, 31.23], [0.49, 5.29, 31.23], [0.49, 2.97, 30.22], [2.67, 4.5, 30.19], [3.78, 0.57, 29.69], [1.61, 0.52, 29.75], [0.15, 4.96, 28.87], [2.21, 2.51, 28.88]], "relaxed_positions_A": [[2.77, 4.19, 7.39], [3.74, 1.01, 7.39], [4.0, 5.56, 8.66], [2.51, 2.38, 8.66], [0.45, 3.32, 8.62], [1.73, 0.13, 8.62], [3.79, 1.05, 9.98], [2.72, 4.24, 9.98], [0.52, 5.33, 10.81], [1.65, 2.14, 10.81], [0.27, 0.84, 12.11], [1.89, 4.02, 12.11], [3.97, 3.05, 12.12], [2.54, 6.23, 12.12], [1.66, 2.13, 13.39], [0.51, 5.31, 13.39], [2.68, 4.24, 14.26], [3.83, 1.06, 14.26], [4.07, 5.54, 15.53], [2.44, 2.35, 15.53], [0.37, 3.32, 15.53], [1.8, 0.13, 15.53], [3.83, 1.06, 16.81], [2.68, 4.24, 16.81], [0.51, 5.31, 17.67], [1.66, 2.13, 17.67], [0.27, 0.83, 18.95], [1.9, 4.02, 18.95], [3.97, 3.05, 18.95], [2.54, 6.24, 18.95], [1.66, 2.13, 20.23], [0.51, 5.31, 20.23], [2.68, 4.24, 21.09], [3.83, 1.06, 21.09], [4.07, 5.55, 22.36], [2.44, 2.34, 22.38], [0.37, 3.32, 22.37], [1.79, 0.14, 22.35], [3.79, 1.04, 23.69], [2.69, 4.26, 23.64], [0.52, 5.34, 24.5], [1.61, 2.13, 24.49], [0.26, 0.83, 25.9], [1.93, 4.05, 25.72], [3.93, 2.97, 25.76], [2.47, 6.28, 25.88], [1.73, 2.25, 26.96], [0.29, 5.1, 26.9], [2.58, 5.32, 40.63], [0.41, 2.08, 40.63], [0.41, 6.07, 39.93], [2.58, 1.34, 39.93], [3.66, 3.7, 39.11], [1.5, 3.7, 39.11], [0.41, 1.26, 38.33], [2.58, 6.14, 38.33], [2.58, 2.1, 37.53], [0.41, 5.3, 37.53], [0.41, 2.91, 36.74], [2.58, 4.49, 36.75], [3.66, 0.51, 35.95], [1.5, 0.51, 35.95], [0.41, 4.49, 35.17], [2.58, 2.91, 35.17], [2.58, 5.29, 34.37], [0.41, 2.11, 34.37], [0.41, 6.11, 33.58], [2.58, 1.29, 33.58], [3.66, 3.7, 32.8], [1.49, 3.7, 32.79], [0.41, 1.33, 31.98], [2.58, 6.06, 31.98], [2.59, 2.15, 31.25], [0.41, 5.25, 31.24], [0.41, 2.96, 30.2], [2.58, 4.44, 30.15], [3.69, 0.55, 29.72], [1.53, 0.48, 29.75], [0.11, 4.92, 28.86], [2.16, 2.47, 28.86]], "largest_force_eV_per_A": 0.032}, "run_times": ["structure search with the learned potential PET-MAD and D3 (80 atoms): 220 s on 16 vCPUs (AMD EPYC).", "r²SCAN+rVV10 potentials and edges of a bulk crystal in our DFT code (16 atoms): 5 s on 16 vCPUs (AMD EPYC).", "HSE06 band edges of a bulk crystal in our DFT code (16 atoms): 9 s on 16 vCPUs (Intel Xeon).", "r²SCAN+rVV10 relaxation of a slab in our DFT code, 7 runs (32 to 80 atoms): 49 to 625 s each on 16 vCPUs (Intel Xeon).", "r²SCAN+rVV10 single point of a slab in our DFT code, 7 runs (32 to 80 atoms): 37 to 318 s each on 16 vCPUs (Intel Xeon)."]}